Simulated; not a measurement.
{"material": "P4/nmm PrOCl(001) on F-43m VFeSb(100)", "family": "junctions of semiconductors and insulators", "design": {"substrate": "VFeSb", "film": "PrOCl", "fit": 1}, "method": "One abrupt interface between two stoichiometric slabs in vacuum, at 0 K, with the film strained to the substrate. Indices are on the axes of each space group's standard setting. Each crystal was relaxed beforehand in r²SCAN+rVV10 in VASP. The learned potential PET-MAD ranked its faces and endings, and with D3 chose the arrangement, and but for magnetic metals and some other magnets set the film's thinning and inner displacements and each slab's far face, which DFT holds as they are. r²SCAN+rVV10 in our DFT code (PAW, 480 eV, dipole correction) relaxed up to 6 Å on each side of the interface, and the same atoms of each slab alone, for up to three pairs of endings. The values are those of the pair with the highest work of separation less the cost of its two cuts, which is the potential's less what the bare slabs gain in DFT. Band edges are those of the unstrained bulk crystals in HSE06, plus any spin–orbit shift from r²SCAN in VASP, lined up by the atoms' potentials in each slab's middle, and followed to the interface along any field there.", "check_against_measurements": {"summary": "The valence offsets were compared with published measurements on 103 pairs, whatever face was measured, and the conduction offsets on 40, many of them derived from measured gaps. They were 0.91 and 0.93 eV off (root mean square). Half of the valence offsets were within 0.38 eV, but 19 missed by over 1 eV, and the worst by 3.9 eV. Sorted afterwards, those with a face that is said to be made neutral by a partly filled plane, or with a warning of a field, did no better than predicting no change, and those with a gap of over 6 eV were about 1.2 eV off. The work and the dipole are unchecked. About a fifth of the library was added after this comparison: most of its magnets, ordered alloys and semimetals, every crystal of over 24 atoms, and those with Pr, Nd or a noble gas.", "properties": {"valence offset": {"bar": "missed, with a mean error in a change of 0.92 eV, against a bar of 0.35 and 1.76 for predicting no change", "least_change_taken_as_resolved": "0.95 eV"}, "conduction offset": {"bar": "missed, with a mean error in a change of 0.70 eV, against a bar of 0.35 and 1.42 for predicting no change", "least_change_taken_as_resolved": "0.95 eV"}}}, "known_limit": "Our DFT code often warns that a k-mesh, which is shifted off Γ, lacks the crystal's symmetry. For 107 bulk crystals with that warning, the HSE06 gaps were within 0.1 eV of VASP's. Its effect on the slabs is untested.", "warnings": ["The 4f electrons of Pr are held in the core, as for a trivalent atom, by pslibrary's PAW files with an added f projector that was set by agreement with VASP.", "In real PrOCl, 4f levels can lie inside this gap, which may then be narrower by over 1 eV, with a higher valence edge, and neither code has them.", "Nothing tests how far the two crystals would react in time, or whether this interface could be grown. Other faces, endings or oxygen contents can give very different values."], "caution": "Some of these results are doubtful; see the notes after them.", "substrate": {"formula": "VFeSb", "space_group": "F-43m", "lattice_lengths_A": [5.738, 5.738, 5.738], "face": "(100)", "cells_in_the_ending": 2, "outer_planes_before_relaxing": "Fe, V₂Sb₂ at 1.4 Å, Fe₂ at 2.9 Å", "on_the_relaxed_bare_face": "each element's outermost atom lies at a depth of 0.0 Å for Fe, 0.9 Å for Sb and 1.3 Å for V", "hse06_gap_eV": 1.44, "r2scan_rvv10_gap_without_spin_orbit_coupling_eV": 0.6, "spin_orbit_coupling_included": true, "bare_ionisation_energy_eV": 4.61, "bare_electron_affinity_eV": 3.17}, "film": {"formula": "PrOCl", "space_group": "P4/nmm", "lattice_lengths_A": [4.068, 4.068, 6.804], "face": "(001)", "cells_in_the_ending": 1, "outer_planes_before_relaxing": "Cl, Pr at 1.3 Å, O₂ at 2.5 Å", "on_the_relaxed_bare_face": "each element's outermost atom lies at a depth of 0.0 Å for Cl, 1.4 Å for Pr and 2.6 Å for O", "note": "The lattice lengths are the unstrained crystal's, and the bare levels the strained film's.", "hse06_gap_eV": 5.89, "r2scan_rvv10_gap_without_spin_orbit_coupling_eV": 4.99, "spin_orbit_coupling_included": true, "bare_ionisation_energy_eV": 7.99, "bare_electron_affinity_eV": 2.1}, "fit": "2 cells of PrOCl(001) on 2 of VFeSb(100), with [1-10] along [001], in 32.9 Å² and 84 atoms; the film is strained by −0.2% and −0.2% in the plane and +0.4% along its normal", "values": {"valence_offset_eV": -3.54, "conduction_offset_eV": 0.91, "work_of_separation_J_per_m2": 1.11, "shortest_distance_across_A": 2.4, "interface_dipole_eV": -0.16, "alignment": "straddling (type I), with the lower conduction edge in VFeSb and the higher valence edge in VFeSb"}, "standard_errors": {}, "definitions": {"valence_offset_eV": "The film's valence edge less the substrate's.", "conduction_offset_eV": "The film's conduction edge less the substrate's.", "work_of_separation_J_per_m2": "The energy to part the interface into two relaxed slabs, with the film still strained.", "shortest_distance_across_A": "The shortest distance between an atom of the substrate and one of the film.", "interface_dipole_eV": "How far joining raises the film's levels against the substrate's, from where a common vacuum level puts them."}, "search": ["the learned potential PET-MAD, with D3's dispersion, relaxed 32 placings, and has a work of separation of 1.14 J/m² for this one", "VFeSb(100) is made neutral by a partly filled outer plane, and ends, before relaxing and in 2 cells of its face, in Fe, V₂Sb₂ at 1.4 Å, Fe₂ at 2.9 Å", "PrOCl ends, before relaxing and in one cell of its face, in Cl, Pr at 1.3 Å, O₂ at 2.5 Å", "the potential has no spin, and was given La in place of Pr"], "other_endings": [], "bonding": "shortest distance across 2.40 Å (Cl–Fe, the film's atom first); contacts within 1.17 times their covalent radii and 0.7 Å of both atoms' shortest: Cl–Fe 6.1 per nm² at 2.40 Å, Cl–V 6.1 per nm² at 2.56 Å, Pr–Sb 6.1 per nm² at 3.74–3.75 Å", "structure": {"cell_A": [[4.058, 4.058, 0.0], [-4.058, 4.058, 0.0], [0.0, 0.0, 56.0]], "symbols": "Fe V Sb V Sb Fe Fe V Sb V Sb Fe Fe V Sb V Sb Fe Fe V Sb V Sb Fe Fe V Sb V Sb Fe Fe V Sb V Sb Fe Fe V Sb V Sb Fe Fe V Sb V Sb Fe Cl Pr O O Pr Cl Cl Pr O O Pr Cl Cl Pr O O Pr Cl Cl Pr O O Pr Cl Cl Pr O O Pr Cl Cl Pr O O Pr Cl", "substrate_atoms": 48, "positions_from_the_learned_potential_A": [[-0.0, 6.09, 6.67], [-1.72, 6.09, 7.98], [-0.01, 3.74, 7.6], [1.7, 6.09, 7.98], [-0.01, 0.32, 7.6], [-2.03, 4.06, 9.22], [2.02, 4.06, 9.21], [-0.0, 0.0, 10.6], [-2.03, 2.03, 10.69], [0.0, 4.06, 10.6], [2.03, 2.03, 10.69], [-0.0, 6.09, 12.09], [0.0, 2.03, 12.09], [2.03, 2.03, 13.52], [-0.0, 4.06, 13.52], [-2.03, 2.03, 13.52], [0.0, 0.0, 13.52], [-2.03, 4.06, 14.96], [2.03, 4.06, 14.96], [-4.06, 4.06, 16.39], [-2.03, 2.03, 16.39], [0.0, 4.06, 16.39], [2.03, 2.03, 16.39], [0.0, 6.09, 17.83], [0.0, 2.03, 17.83], [2.03, 2.03, 19.26], [0.0, 4.06, 19.26], [-2.03, 2.03, 19.26], [0.0, 0.0, 19.26], [-2.03, 4.06, 20.7], [2.03, 4.06, 20.7], [-4.06, 4.06, 22.13], [-2.03, 2.03, 22.13], [0.0, 4.06, 22.13], [2.03, 2.03, 22.13], [0.0, 6.09, 23.57], [0.0, 2.03, 23.57], [-2.02, 6.09, 25.02], [0.0, 4.05, 24.98], [2.02, 6.09, 25.01], [0.0, 0.01, 24.98], [-2.03, 4.05, 26.42], [2.03, 4.05, 26.43], [0.01, 0.15, 27.77], [1.81, 6.08, 27.94], [0.0, 3.9, 27.77], [-1.8, 6.08, 27.94], [0.0, 2.03, 28.97], [-2.0, 6.09, 49.33], [-4.03, 4.06, 47.9], [2.06, 4.06, 46.67], [0.03, 6.09, 46.67], [-2.0, 6.08, 45.44], [-4.03, 4.06, 44.06], [-2.0, 6.08, 42.31], [-4.03, 4.06, 40.97], [2.05, 4.06, 39.77], [0.02, 6.08, 39.77], [-2.0, 6.08, 38.56], [-4.03, 4.06, 37.23], [-2.0, 6.08, 35.47], [-4.03, 4.05, 34.15], [2.06, 4.06, 32.89], [0.03, 6.08, 32.87], [-2.01, 6.08, 31.69], [0.02, 0.08, 30.31], [-2.0, 2.03, 49.33], [0.03, 4.06, 47.9], [-2.0, 4.06, 46.67], [0.03, 2.03, 46.67], [-2.0, 2.03, 45.44], [0.02, 4.06, 44.06], [-2.0, 2.03, 42.31], [0.02, 4.06, 40.97], [-2.0, 4.06, 39.77], [0.02, 2.03, 39.77], [-2.0, 2.03, 38.56], [0.02, 4.06, 37.23], [-2.0, 2.03, 35.47], [0.03, 4.06, 34.15], [-2.0, 4.06, 32.89], [0.03, 2.03, 32.9], [-2.0, 2.03, 31.69], [0.03, 3.98, 30.31]], "relaxed_positions_A": [[-0.0, 6.09, 6.67], [-1.72, 6.09, 7.98], [-0.01, 3.74, 7.6], [1.7, 6.09, 7.98], [-0.01, 0.32, 7.6], [-2.03, 4.06, 9.22], [2.02, 4.06, 9.21], [-0.0, 0.0, 10.6], [-2.03, 2.03, 10.69], [0.0, 4.06, 10.6], [2.03, 2.03, 10.69], [0.0, 6.09, 12.09], [0.0, 2.03, 12.09], [2.03, 2.03, 13.52], [0.0, 4.06, 13.52], [-2.03, 2.03, 13.52], [0.0, 0.0, 13.52], [-2.03, 4.06, 14.96], [2.03, 4.06, 14.96], [-4.06, 4.06, 16.39], [-2.03, 2.03, 16.39], [0.0, 4.06, 16.39], [2.03, 2.03, 16.39], [0.0, 6.09, 17.83], [0.0, 2.03, 17.83], [2.03, 2.03, 19.26], [0.0, 4.06, 19.26], [-2.03, 2.03, 19.26], [0.0, 0.0, 19.26], [-2.03, 4.06, 20.7], [2.03, 4.06, 20.7], [-4.06, 4.06, 22.13], [-2.03, 2.03, 22.13], [0.0, 4.06, 22.13], [2.03, 2.03, 22.13], [0.0, 6.09, 23.57], [0.0, 2.03, 23.57], [-2.03, 6.09, 25.02], [0.0, 4.06, 24.98], [2.03, 6.09, 25.02], [0.0, -0.0, 24.98], [-2.03, 4.06, 26.42], [2.03, 4.06, 26.43], [0.01, 0.14, 27.8], [1.83, 6.09, 27.93], [0.01, 3.91, 27.8], [-1.81, 6.08, 27.93], [0.01, 2.03, 28.99], [-2.02, 6.09, 49.27], [-4.04, 4.06, 47.84], [2.05, 4.06, 46.61], [0.02, 6.09, 46.61], [-2.01, 6.09, 45.38], [-4.04, 4.06, 44.01], [-2.01, 6.08, 42.25], [-4.04, 4.06, 40.92], [2.04, 4.06, 39.71], [0.01, 6.08, 39.71], [-2.01, 6.08, 38.51], [-4.04, 4.06, 37.17], [-2.01, 6.08, 35.42], [-4.04, 4.05, 34.09], [2.04, 4.06, 32.89], [0.01, 6.09, 32.85], [-2.03, 6.09, 31.67], [0.01, 0.04, 30.35], [-2.02, 2.03, 49.27], [0.01, 4.06, 47.84], [-2.01, 4.06, 46.61], [0.02, 2.03, 46.61], [-2.01, 2.03, 45.38], [0.01, 4.06, 44.01], [-2.01, 2.03, 42.25], [0.01, 4.06, 40.92], [-2.01, 4.06, 39.71], [0.01, 2.03, 39.71], [-2.01, 2.03, 38.51], [0.01, 4.06, 37.17], [-2.01, 2.03, 35.42], [0.01, 4.06, 34.09], [-2.02, 4.06, 32.89], [0.01, 2.03, 32.88], [-2.0, 2.03, 31.67], [0.01, 4.01, 30.35]], "largest_force_eV_per_A": 0.008}, "notes_on_the_results": {"warnings": ["Alone, the slab of VFeSb has states deep in its gap, as a face that isn't fully reconstructed does. Its bare levels, the dipole and the work may therefore be far from a real surface's, and so may the line-up where the crystals hardly bond.", "The joined cell has next to no gap in r²SCAN, so the offsets depend on how the states there are filled."]}, "run_times": ["structure search with the learned potential PET-MAD and D3 (84 atoms): 173 s on 16 vCPUs (AMD EPYC).", "r²SCAN+rVV10 potentials and edges of a bulk crystal in our DFT code, 2 runs (3 to 6 atoms): 6 to 7 s each on 16 vCPUs (AMD EPYC, Intel Xeon).", "HSE06 band edges of a bulk crystal in our DFT code (3 atoms): 13 s on 16 vCPUs (AMD EPYC).", "HSE06 band edges of a bulk crystal in our DFT code (6 atoms): 62 s on 16 vCPUs (AMD EPYC).", "r²SCAN+rVV10 relaxation of a slab in our DFT code, 3 runs (36 to 84 atoms): 89 to 872 s each on 16 vCPUs (AMD EPYC, Intel Xeon).", "r²SCAN+rVV10 single point of a slab in our DFT code, 3 runs (36 to 84 atoms): 36 to 133 s each on 16 vCPUs (Intel Xeon)."]}